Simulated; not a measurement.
{"property": "energy of slip along a plane", "host": "BN", "host_structure": "zinc-blende", "slip": "slip by 1/2[1 -1 0] on (1 1 0)", "series": ["The slip by 1/2[1 -1 0] on (1 1 0) in zinc-blende crystals", "Slip in zinc-blende BN"], "definition": "It's the generalised stacking-fault energy: the excess over the perfect crystal, for each unit of area, as the crystal above a plane slips on that below. Its highest value is the unstable fault energy, and isn't a dislocation's Peierls barrier. On the straight path the atoms and the cell relax only along the normal. Its second half mirrors its first. On the free path they also relax sideways, at right angles to the vector. No atom relaxes along the vector, and the plane keeps its smallest cell, so a lower route may exist.", "method": "r²SCAN, with plane waves and PAW, in a leaning periodic cell of 34 atoms with no vacuum, and one slip plane in its 22 Å. The learned potential PET-MAD mapped 99 shifts, up to 0.9 Å to either side of the straight path. Its lowest route gave the free path's starts. The plane waves faded out smoothly about a cutoff of 510 eV, with Gaussian smearing of 0.05 eV, and energies are taken to zero width. It was relaxed on 11×8×1 k-points, and its energy is on 18×13×1 (generalised). The DFT code's search for lower electronic states ran on each final structure, and included magnetic ones. HSE06, PBEsol and LDA repeated the highest points as single points on r²SCAN's structures, at 480, 480 and 480 eV. The structures were scaled by 0.999 for PBEsol and 0.992 for LDA, which brings the pure host to that functional's own volume. HSE06 took the coarser mesh, and its energies add r²SCAN's change from that to the finer one. There is no spin–orbit coupling, and no vibration or temperature. Neighbours are listed out to 1.91 Å, or to 1.22 times the nearest one's distance if that is more.", "known_errors": "The energy of slip hasn't been checked against measurements. Cells half as long again moved six curves' tops by 0.3% on average. A search on a wider grid, with about four times the points, found no lower unbroken path for any of 20 curves drawn at random.", "doubts": ["Some of these results are doubtful; see the notes after them."], "geometry_r2SCAN": {"vector_in_the_printed_cells_ang": [2.552, 0.0, 0.0], "its_length_ang": 2.552, "gap_between_the_atomic_planes_ang": 1.276}, "straight_path": {"highest_energy_mJ_per_m2": {"r2SCAN": 8306, "HSE06": 8646, "PBEsol": 8529, "LDA": 9015}, "agreement": "The methods agree on the sign. They span 709, or 8% of their mean size.", "its_share_of_the_vector": 0.5, "steepest_slope_r2SCAN_GPa": 115.64, "curve_r2SCAN": {"share_of_the_vector": [0.1, 0.2, 0.3, 0.4, 0.47, 0.5], "energy_mJ_per_m2": [749, 2879, 5759, 7964, 8298, 8306], "restoring_stress_GPa": [58.14, 105.01, 110.64, 52.45, 2.1, 0.0], "expansion_along_the_normal_ang": [0.0, 0.01, 0.09, 0.34, 1.19, 1.22], "gap_on_the_mesh_eV": [4.82, 4.29, 3.3, 2.12, 2.26, 2.28], "shortest_distance_across_the_plane_ang": ["N–B 1.59", "N–B 1.67", "N–B 1.85", "N–B 2.21", "N–B 2.99", "N–B 3.05"]}, "at_the_highest_point_r2SCAN": {"on_the_coarser_mesh_mJ_per_m2": 8306, "nearest_inequivalent_atoms": [{"element": "B", "height_ang": -1.46, "neighbours_ang": "1 N at 1.444, 2 N at 1.570", "bader_charge_e": 2.23}, {"element": "N", "height_ang": -1.31, "neighbours_ang": "1 B at 1.538, 2 B at 1.570", "bader_charge_e": -2.17}, {"element": "N", "height_ang": 1.16, "neighbours_ang": "1 B at 1.538, 2 B at 1.570", "bader_charge_e": -2.17}, {"element": "B", "height_ang": 1.31, "neighbours_ang": "1 N at 1.444, 2 N at 1.570", "bader_charge_e": 2.23}, {"element": "B", "height_ang": 2.4, "neighbours_ang": "1 N at 1.538, 2 N at 1.563, 1 N at 1.604", "bader_charge_e": 2.26}, {"element": "N", "height_ang": 2.44, "neighbours_ang": "1 B at 1.444, 2 B at 1.563, 1 B at 1.583", "bader_charge_e": -2.32}], "cell_ang": [[2.552, 0.0, 0.0], [0.0, 3.61, 0.0], [0.0, -1.805, 22.92]], "atoms_ang": ["B 1.276 1.805 -0.010", "N 0.000 2.707 -0.010", "B 0.000 0.000 1.266", "N 1.276 0.902 1.266", "B 1.276 1.805 2.542", "N 0.000 2.707 2.543", "B 0.000 0.000 3.818", "N 1.276 0.902 3.817", "B 1.276 1.805 5.098", "N 0.000 2.707 5.097", "B 0.000 0.000 6.358", "N 1.276 0.902 6.367", "B 1.276 1.805 7.693", "N 0.000 2.707 7.659", "B 0.000 0.000 8.786", "N 1.276 0.902 8.938", "B 0.000 1.805 11.561", "N 1.276 -0.902 11.409", "B 1.276 0.000 12.654", "N 0.000 0.902 12.688", "B 0.000 1.805 13.989", "N 1.276 -0.902 13.980", "B 1.276 0.000 15.249", "N 0.000 0.902 15.250", "B 0.000 1.805 16.529", "N 1.276 -0.902 16.530", "B 1.276 0.000 17.805", "N 0.000 0.902 17.804", "B 0.000 1.805 19.081", "N 1.276 -0.902 19.082", "B 1.276 0.000 20.357", "N 0.000 0.902 20.357", "B 0.000 1.805 21.634", "N 1.276 -0.902 21.634"]}}, "free_path": {"highest_energy_mJ_per_m2": {"r2SCAN": 5834, "HSE06": 6006, "PBEsol": 6236, "LDA": 6761}, "agreement": "The methods agree on the sign. They span 927, or 15% of their mean size.", "its_share_of_the_vector": 0.5, "curve_r2SCAN": {"share_of_the_vector": [0.1, 0.2, 0.3, 0.4, 0.5, 0.6, 0.66, 0.7, 0.8, 0.9], "energy_mJ_per_m2": [749, 2877, 5628, 5815, 5834, 5815, 5777, 5628, 2877, 749], "restoring_stress_GPa": [58.12, 104.74, 90.27, 1.6, 0.0, -1.6, -3.7, -90.27, -104.74, -58.12], "expansion_along_the_normal_ang": [0.0, 0.01, 0.16, 1.47, 1.56, 1.47, 1.29, 0.16, 0.01, 0.0], "move_to_the_side_ang": [0.0, 0.0, 0.0, -0.02, -0.03, -0.02, -0.01, 0.0, 0.0, 0.0], "gap_on_the_mesh_eV": [4.82, 4.27, 2.97, 2.52, 2.54, 2.52, 2.49, 2.97, 4.27, 4.82], "shortest_distance_across_the_plane_ang": ["N–B 1.59", "B–N 1.67", "N–B 1.97", "N–N 3.29", "N–N 3.36", "N–N 3.29", "N–B 3.12", "N–B 1.97", "B–N 1.67", "N–B 1.59"]}, "at_the_highest_point_r2SCAN": {"on_the_coarser_mesh_mJ_per_m2": 5834, "nearest_inequivalent_atoms": [{"element": "B", "height_ang": -1.73, "neighbours_ang": "2 N at 1.455, 1 N at 1.510", "bader_charge_e": 2.31}, {"element": "N", "height_ang": -1.53, "neighbours_ang": "2 B at 1.455, 1 B at 1.553", "bader_charge_e": -2.28}, {"element": "N", "height_ang": 1.32, "neighbours_ang": "2 B at 1.455, 1 B at 1.553", "bader_charge_e": -2.28}, {"element": "B", "height_ang": 1.53, "neighbours_ang": "2 N at 1.455, 1 N at 1.510", "bader_charge_e": 2.31}, {"element": "B", "height_ang": 2.54, "neighbours_ang": "3 N at 1.550, 1 N at 1.615", "bader_charge_e": 2.26}, {"element": "N", "height_ang": 2.56, "neighbours_ang": "1 B at 1.510, 2 B at 1.549, 1 B at 1.614", "bader_charge_e": -2.28}], "cell_ang": [[2.552, 0.0, 0.0], [0.0, 3.61, 0.0], [0.0, -1.831, 23.259]], "atoms_ang": ["B 1.276 1.813 -0.184", "N 0.000 2.715 -0.184", "B 0.000 0.008 1.093", "N 1.276 0.911 1.092", "B 1.276 1.813 2.369", "N 0.000 2.715 2.369", "B 0.000 0.009 3.644", "N 1.276 0.911 3.644", "B 1.276 1.811 4.925", "N 0.000 2.714 4.923", "B 0.000 0.015 6.184", "N 1.276 0.914 6.195", "B 1.276 1.823 7.530", "N 0.000 2.699 7.506", "B 0.000 0.190 8.540", "N 1.276 0.857 8.746", "B 0.000 1.969 11.799", "N 1.276 -0.973 11.594", "B 1.276 -0.008 12.810", "N 0.000 0.869 12.833", "B 0.000 1.794 14.155", "N 1.276 -0.917 14.145", "B 1.276 -0.019 15.415", "N 0.000 0.884 15.416", "B 0.000 1.788 16.695", "N 1.276 -0.920 16.695", "B 1.276 -0.018 17.971", "N 0.000 0.884 17.970", "B 0.000 1.787 19.247", "N 1.276 -0.920 19.247", "B 1.276 -0.018 20.523", "N 0.000 0.884 20.523", "B 0.000 1.787 21.799", "N 1.276 -0.920 21.800"]}}, "perfect_crystal_r2SCAN": {"space_group": "F-43m (216)", "unstrained_cell_to_which_the_indices_refer": {"a_ang": 3.61, "b_ang": 3.61, "c_ang": 3.61, "alpha": 90.0, "beta": 90.0, "gamma": 90.0}, "bulk_modulus_at_fixed_shape_and_sites_GPa": 391, "unstrained_gap_eV": 5.0, "atoms": [{"element": "B", "neighbours_ang": "4 N at 1.563", "bader_charge_e": 2.26}, {"element": "N", "neighbours_ang": "4 B at 1.563", "bader_charge_e": -2.26}]}, "notes_on_the_results": {"doubts": ["The free path has a cusp or a jump between two of its points, so its true top may lie between them.", "On the free path the crystal came apart at 0.50 of the vector, so the energy there is that of two constrained faces, and no barrier to slip."]}, "run_times": ["r²SCAN relaxation of the perfect crystal, in the DFT code (2 atoms): 6 s on 8 vCPUs (AMD EPYC).", "a search of paths of slip on the learned potential PET-MAD (20 atoms): 60 s on 16 vCPUs (AMD EPYC).", "r²SCAN single points of the perfect crystal, in the DFT code (34 atoms): 102 s on 8 vCPUs (AMD EPYC 9755).", "r²SCAN relaxations and single points along a slip, in the DFT code, 16 runs (34 atoms): 82 to 378 s each on 16 vCPUs (AMD EPYC, AMD EPYC 9755, Intel Xeon).", "HSE06 single points on r²SCAN's structures, in the DFT code (34 atoms): 263 s on 16 vCPUs (AMD EPYC).", "PBEsol search for the perfect crystal's volume, in the DFT code (2 atoms): 4 s on 8 vCPUs (AMD EPYC).", "PBEsol single points on r²SCAN's structures, in the DFT code (34 atoms): 145 s on 16 vCPUs (Intel Xeon).", "LDA search for the perfect crystal's volume, in the DFT code (2 atoms): 3 s on 8 vCPUs (AMD EPYC).", "LDA single points on r²SCAN's structures, in the DFT code (34 atoms): 104 s on 16 vCPUs (Intel Xeon)."]}